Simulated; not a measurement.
{"material": "P-42₁c Pd₄S(001) on I4/mmm Sr₂ZnN₂(110)", "family": "metals on semiconductors and insulators", "design": {"substrate": "Sr2ZnN2", "film": "Pd4S", "fit": 1}, "method": "One abrupt interface between two stoichiometric slabs in vacuum, at 0 K, with the film strained to the substrate. Indices are on the axes of each space group's standard setting. Each crystal was relaxed beforehand in r²SCAN+rVV10 in VASP. The learned potential PET-MAD ranked its faces and endings, and with D3 chose the arrangement, and but for magnetic metals and some other magnets set the film's thinning and inner displacements and each slab's far face, which DFT holds as they are. r²SCAN+rVV10 in our DFT code (PAW, 480 eV, dipole correction) relaxed up to 6 Å on each side of the interface, and the same atoms of each slab alone, for up to three pairs of endings. The values are those of the pair with the highest work of separation less the cost of its two cuts, which is the potential's less what the bare slabs gain in DFT. Band edges are those of the unstrained bulk crystals in HSE06, plus any spin–orbit shift from r²SCAN in VASP, lined up by the atoms' potentials in each slab's middle, and followed to the interface along any field there.", "check_against_measurements": {"summary": "The barriers were compared with published measurements on 249 pairs, whatever face was measured and with a pair's two barriers related by its measured gap, and were 0.45 eV off for electrons and 0.53 for holes (root mean square), with the largest misses on wide gaps. Their differences between two substrates under one metal beat predicting none, though for electrons only narrowly without the gaps of over 5 eV, but those between two metals on one substrate didn't: they were 0.44 eV off against 0.38, though 70% of those measured at 0.2 eV or more had the right sign. The works were compared with those of 62 pairs, mostly from liquid drops on ceramics or glass and then raised by 28% (the median by which the solid metals' calculated surface energies exceed their liquids' measured surface tensions), and were 0.76 J/m² too high on average, most of all on nitrides, SiC and diamond, and their differences were worse than predicting none (1.04 against 0.54 J/m²). The dipole is unchecked. Where two metals' barriers were calculated to differ by 0.65 eV or more, the measured difference was typically a third of that, so a ranking of metals is the calculation's, and may not hold in real contacts. The 25 electron barriers that were calculated at 0.6 eV or less, with 1.5 eV or more for holes, were 0.5 eV too low on average. About a fifth of the library was added after this comparison: most of its magnets, ordered alloys and semimetals, every crystal of over 24 atoms, and those with Pr, Nd or a noble gas. Eleven electron barriers with those metals, seven of them Cr's, were then 0.77 eV off, or 0.43 without Cr on BN, which was 2.2 eV too low. Three more were stopped unfinished.", "properties": {"electron barrier": {"bar": "missed, with an error in a change of substrate of 0.63 eV, against a bar of 0.40 and 1.31 for predicting no change", "least_change_taken_as_resolved": "0.65 eV"}, "hole barrier": {"bar": "missed, with an error in a change of substrate of 0.80 eV, against a bar of 0.40 and 1.71 for predicting no change", "least_change_taken_as_resolved": "0.8 eV"}}, "failed": {"a barrier's change between two metals on one substrate": "an error of 0.44 eV, against a bar of 0.40 and 0.38 for predicting no change", "work of separation": "an error in a change of 1.04 J/m², against a bar of 0.45 and 0.54 for predicting no change"}}, "known_limit": "Against measurements of liquid metals on crystals with a gap, this method's works of separation did worse than predicting no change. They are those of ideal, clean faces, and can be many times the measured ones, above all on diamond, SiC and nitrides. Our DFT code often warns that a k-mesh, which is shifted off Γ, lacks the crystal's symmetry. For 107 bulk crystals with that warning, the HSE06 gaps were within 0.1 eV of VASP's. Its effect on the slabs is untested.", "warnings": ["Nothing tests how far the two crystals would react in time, or whether this interface could be grown. Other faces, endings or oxygen contents can give very different values."], "caution": "Some of these results are doubtful; see the notes after them.", "substrate": {"formula": "Sr2ZnN2", "space_group": "I4/mmm", "lattice_lengths_A": [3.841, 3.841, 12.784], "face": "(110)", "cells_in_the_ending": 1, "outer_planes_before_relaxing": "Sr₂ZnN₂, Sr₂ZnN₂ at 2.7 Å", "on_the_relaxed_bare_face": "each element's outermost atom lies at a depth of 0.0 Å for Zn, 0.0 Å for Sr and 0.1 Å for N", "hse06_gap_eV": 1.62, "r2scan_rvv10_gap_without_spin_orbit_coupling_eV": 1.08, "spin_orbit_coupling_included": true, "bare_ionisation_energy_eV": 3.82, "bare_electron_affinity_eV": 2.2}, "film": {"formula": "Pd4S", "space_group": "P-42_1c", "lattice_lengths_A": [5.136, 5.136, 5.599], "face": "(001)", "cells_in_the_ending": 1, "outer_planes_before_relaxing": "Pd₂, Pd₂ at 1.0 Å, S at 1.9 Å, Pd₂ at 2.8 Å", "on_the_relaxed_bare_face": "each element's outermost atom lies at a depth of 0.0 Å for S and 0.3 Å for Pd", "note": "The lattice lengths are the unstrained crystal's, and the bare levels the strained film's.", "bare_work_function_eV": 4.92}, "fit": "4 cells of Pd₄S(001) on 3 of Sr₂ZnN₂(110), with [1-10] along [1-1-1], in 104.2 Å² and 235 atoms; the film is strained by +3.8% and −4.8% in the plane and +1.6% along its normal", "values": {"electron_barrier_eV": 0.65, "hole_barrier_eV": 0.97, "work_of_separation_J_per_m2": 1.96, "shortest_distance_across_A": 2.06, "interface_dipole_eV": 2.07}, "standard_errors": {}, "definitions": {"electron_barrier_eV": "The substrate's conduction edge less the Fermi level.", "hole_barrier_eV": "The Fermi level less the substrate's valence edge.", "work_of_separation_J_per_m2": "The energy to part the interface into two relaxed slabs, with the film still strained.", "shortest_distance_across_A": "The shortest distance between an atom of the substrate and one of the film.", "interface_dipole_eV": "How far joining raises the film's levels against the substrate's, from where a common vacuum level puts them."}, "search": ["the learned potential PET-MAD, with D3's dispersion, relaxed 30 placings of 3 pairs of endings, and has a work of separation of 2.11 J/m² for this one", "Sr₂ZnN₂ ends, before relaxing and in one cell of its face, in Sr₂ZnN₂, Sr₂ZnN₂ at 2.7 Å", "Pd₄S ends, before relaxing and in one cell of its face, in Pd₂, Pd₂ at 1.0 Å, S at 1.9 Å, Pd₂ at 2.8 Å"], "other_endings": ["in the same DFT with Pd₄S ending in Pd₂, S at 0.9 Å, Pd₂ at 1.8 Å, Pd₂ at 2.8 Å, which ranks 0.49 J/m² behind: electron barrier 0.65 eV, hole barrier 0.97 eV, dipole +2.21 eV and work of separation 1.66 J/m², with a bare work function of 5.06 eV for Pd₄S and Pd–N nearest across (its joined cell's furthest atom, of Pd, moved 1.48 Å; less sure, for a rearranged joined cell and a rearranged bare slab)", "in the same DFT with Pd₄S ending in S, Pd₂ at 0.9 Å, Pd₂ at 1.9 Å, S at 2.8 Å, which ranks 0.70 J/m² behind: electron barrier 0.70 eV, hole barrier 0.92 eV, dipole +2.41 eV and work of separation 1.41 J/m², with a bare work function of 5.31 eV for Pd₄S and Pd–N nearest across (its joined cell's furthest atom, of Pd, moved 1.36 Å; less sure, for a rearranged joined cell and the start of a reaction or of mixing)"], "bonding": "shortest distance across 2.06 Å (Pd–N, the film's atom first); contacts within 1.17 times their covalent radii and 0.7 Å of both atoms' shortest: Pd–N 6.7 per nm² at 2.06–2.37 Å, Pd–Zn 7.7 per nm² at 2.48–2.87 Å, Pd–Sr 8.6 per nm² at 2.79–3.54 Å", "structure": {"cell_A": [[2.716, 6.392, 0.0], [-13.581, 6.392, 0.0], [0.0, 0.0, 50.4]], "symbols": "Sr Sr Zn N N Sr Sr Zn N N Sr Sr Zn N N Sr Sr Zn N N Sr Sr Zn N N Sr Sr Zn N N Sr Sr Zn N N Sr Sr Zn N N Sr Sr Zn N N Sr Sr Zn N N Sr Sr Zn N N Sr Sr Zn N N Sr Sr Zn N N Sr Sr Zn N N Sr Sr Zn N N Sr Sr Zn N N Sr Sr Zn N N Sr Sr Zn N N Sr Sr Zn N N Sr Sr Zn N N Sr Sr Zn N N Sr Sr Zn N N Sr Sr Zn N N Sr Sr Zn N N Sr Sr Zn N N Sr Sr Zn N N Sr Sr Zn N N S Pd Pd Pd Pd S Pd Pd Pd Pd S Pd Pd Pd Pd S Pd Pd Pd Pd S Pd Pd Pd Pd S Pd Pd Pd Pd S Pd Pd Pd Pd S Pd Pd Pd Pd S Pd Pd Pd Pd S Pd Pd Pd Pd S Pd Pd Pd Pd S Pd Pd Pd Pd S Pd Pd Pd Pd S Pd Pd Pd Pd S Pd Pd Pd Pd S Pd Pd Pd Pd S Pd Pd Pd Pd S Pd Pd Pd Pd S Pd Pd Pd Pd S Pd Pd Pd Pd", "substrate_atoms": 135, "positions_from_the_learned_potential_A": [[-8.15, 10.69, 6.84], [-5.43, 8.48, 6.84], [-8.15, 6.39, 6.78], [-8.15, 8.21, 6.89], [-8.16, 4.57, 6.89], [-8.15, 4.38, 9.52], [-8.15, 8.41, 9.52], [-5.43, 6.39, 9.48], [-5.43, 8.21, 9.48], [-8.15, 10.96, 9.48], [-8.15, 10.76, 12.22], [-5.43, 8.41, 12.22], [-2.72, 6.39, 12.22], [-8.15, 8.22, 12.22], [-8.15, 4.57, 12.22], [-8.15, 4.37, 14.93], [-8.15, 8.41, 14.93], [-5.43, 6.39, 14.93], [-5.43, 8.22, 14.93], [-8.15, 10.96, 14.93], [-8.15, 10.76, 17.65], [-5.43, 8.41, 17.65], [-8.15, 6.39, 17.65], [-8.15, 8.22, 17.65], [-8.15, 4.57, 17.65], [-8.15, 4.37, 20.36], [-8.15, 8.41, 20.36], [-5.43, 6.39, 20.36], [-5.43, 8.22, 20.36], [-8.15, 10.96, 20.36], [-8.15, 10.76, 23.08], [-5.43, 8.41, 23.08], [-8.15, 6.39, 23.08], [-8.15, 8.22, 23.08], [-8.15, 4.57, 23.08], [-8.13, 4.4, 25.75], [-8.14, 8.45, 25.76], [-5.44, 6.44, 25.79], [-5.45, 8.26, 25.83], [-8.12, 10.99, 25.83], [-8.26, 10.83, 28.49], [-5.54, 8.51, 28.53], [-8.02, 6.53, 28.49], [-8.16, 8.37, 28.36], [-8.05, 4.69, 28.72], [0.0, 4.3, 6.84], [-10.86, 8.48, 6.84], [2.71, 6.39, 6.78], [-0.0, 1.82, 6.89], [-10.88, 10.96, 6.89], [-10.87, 10.77, 9.52], [-0.0, 2.02, 9.52], [-10.87, 6.39, 9.48], [-10.87, 8.21, 9.48], [-0.01, 4.57, 9.48], [0.0, 4.37, 12.22], [-10.86, 8.41, 12.22], [-8.15, 6.39, 12.22], [0.0, 1.83, 12.22], [-10.86, 10.96, 12.22], [-10.86, 10.76, 14.93], [0.0, 2.02, 14.93], [-10.86, 6.39, 14.93], [-10.86, 8.22, 14.93], [0.0, 4.57, 14.93], [0.0, 4.37, 17.65], [-10.86, 8.41, 17.65], [0.0, 0.0, 17.65], [0.0, 1.83, 17.65], [-10.86, 10.96, 17.65], [-10.86, 10.76, 20.36], [0.0, 2.02, 20.36], [-10.86, 6.39, 20.36], [-10.86, 8.22, 20.36], [0.0, 4.57, 20.36], [0.0, 4.37, 23.08], [-10.86, 8.41, 23.08], [0.0, 0.0, 23.08], [0.0, 1.83, 23.08], [-10.86, 10.96, 23.08], [-10.88, 10.77, 25.78], [-0.01, 2.01, 25.78], [-10.85, 6.41, 25.75], [-10.87, 8.23, 25.75], [0.02, 4.56, 25.78], [0.03, 4.41, 28.46], [-10.87, 8.29, 28.36], [2.65, 6.3, 28.71], [0.0, 1.75, 28.41], [-10.9, 10.85, 28.47], [-5.43, 4.3, 6.84], [-2.72, 2.09, 6.84], [-2.72, 6.39, 6.78], [-2.72, 8.21, 6.89], [-2.73, 4.57, 6.89], [-2.72, 4.38, 9.52], [-2.72, 8.41, 9.52], [-0.0, 6.39, 9.48], [-2.72, 1.82, 9.48], [-5.44, 4.57, 9.48], [-5.43, 4.37, 12.22], [-2.72, 2.02, 12.22], [2.72, 6.39, 12.22], [-2.72, 8.22, 12.22], [-2.72, 4.57, 12.22], [-2.72, 4.37, 14.93], [-2.72, 8.41, 14.93], [0.0, 6.39, 14.93], [-2.72, 1.83, 14.93], [-5.43, 4.57, 14.93], [-5.43, 4.37, 17.65], [-2.72, 2.02, 17.65], [-2.72, 6.39, 17.65], [-2.72, 8.22, 17.65], [-2.72, 4.57, 17.65], [-2.72, 4.37, 20.36], [-2.72, 8.41, 20.36], [0.0, 6.39, 20.36], [-2.72, 1.83, 20.36], [-5.43, 4.57, 20.36], [-5.43, 4.37, 23.08], [-2.72, 2.02, 23.08], [-2.72, 6.39, 23.08], [-2.72, 8.22, 23.08], [-2.72, 4.57, 23.08], [-2.67, 4.35, 25.75], [-2.73, 8.4, 25.77], [-0.0, 6.38, 25.8], [-2.73, 1.81, 25.84], [-5.45, 4.61, 25.75], [-5.25, 4.36, 28.3], [-2.71, 1.97, 28.55], [-2.71, 6.39, 28.53], [-2.78, 8.23, 28.39], [-2.63, 4.54, 28.3], [-11.07, 11.88, 43.62], [0.41, 5.98, 42.81], [-8.98, 11.37, 42.8], [-11.27, 10.28, 41.93], [-0.01, 0.69, 41.93], [-12.43, 8.68, 40.81], [-9.54, 11.59, 40.05], [0.97, 5.76, 40.05], [0.19, 1.15, 38.98], [-11.48, 9.8, 38.98], [-11.08, 11.87, 38.07], [0.39, 6.02, 37.26], [-8.96, 11.32, 37.25], [-11.26, 10.35, 36.17], [-0.02, 0.6, 36.17], [-12.34, 8.62, 35.18], [-9.35, 11.46, 34.51], [1.11, 5.71, 34.22], [0.29, 1.27, 33.19], [-11.34, 9.72, 33.19], [-10.64, 11.8, 32.61], [1.42, 6.42, 31.21], [-8.72, 11.1, 31.63], [-11.12, 10.32, 30.53], [0.19, 2.07, 30.44], [-4.28, 8.68, 43.62], [-6.38, 9.18, 42.81], [-2.19, 8.18, 42.8], [-4.48, 7.08, 41.93], [-6.8, 3.89, 41.93], [-5.64, 5.48, 40.81], [-2.75, 8.39, 40.05], [-5.82, 8.96, 40.05], [-6.6, 4.35, 38.98], [-4.69, 6.61, 38.98], [-4.29, 8.68, 38.07], [-6.4, 9.22, 37.26], [-2.17, 8.13, 37.25], [-4.47, 7.16, 36.17], [-6.81, 3.8, 36.17], [-5.5, 5.37, 35.22], [-2.59, 8.32, 34.39], [-5.7, 8.91, 34.34], [-6.48, 4.37, 33.26], [-4.54, 6.5, 33.36], [-4.09, 8.59, 32.54], [-6.15, 9.38, 31.58], [-4.37, 3.31, 31.77], [-3.31, 8.28, 30.4], [-6.83, 4.44, 30.59], [-2.24, 3.89, 43.62], [-4.34, 4.39, 42.81], [-0.15, 3.38, 42.8], [-2.45, 2.29, 41.93], [-2.05, 5.48, 41.93], [-0.89, 7.08, 40.81], [-0.71, 3.6, 40.05], [-3.79, 4.17, 40.05], [-1.85, 5.95, 38.98], [-2.66, 1.81, 38.98], [-2.25, 3.88, 38.07], [-4.36, 4.42, 37.26], [-0.13, 3.33, 37.25], [-2.44, 2.36, 36.17], [-2.06, 5.4, 36.17], [-0.66, 6.94, 35.2], [-0.61, 3.52, 34.49], [-3.69, 4.1, 34.41], [-1.76, 5.93, 33.38], [-2.56, 1.66, 33.16], [-2.2, 3.82, 32.56], [-4.56, 5.96, 30.74], [-0.02, 4.27, 31.85], [-2.38, 4.41, 30.36], [-1.18, 6.78, 30.91], [-9.03, 7.08, 43.62], [-11.13, 7.58, 42.81], [-6.94, 6.58, 42.8], [-9.24, 5.48, 41.93], [-8.84, 8.68, 41.93], [-7.68, 10.28, 40.81], [-7.5, 6.79, 40.05], [-10.58, 7.36, 40.05], [-8.64, 9.14, 38.98], [-9.45, 5.01, 38.98], [-9.04, 7.08, 38.07], [-11.15, 7.62, 37.26], [-6.92, 6.53, 37.25], [-9.23, 5.56, 36.17], [-8.85, 8.59, 36.17], [-7.47, 10.13, 35.22], [-7.29, 6.71, 34.58], [-10.56, 7.35, 34.36], [-8.41, 8.99, 33.34], [-9.29, 5.03, 33.4], [-9.17, 7.07, 32.36], [-11.16, 7.5, 31.39], [-6.85, 6.81, 31.85], [-9.16, 5.63, 30.56], [-8.57, 8.46, 30.48]], "relaxed_positions_A": [[-8.15, 10.69, 6.84], [-5.43, 8.48, 6.84], [-8.15, 6.39, 6.78], [-8.15, 8.21, 6.89], [-8.16, 4.57, 6.89], [-8.15, 4.38, 9.52], [-8.15, 8.41, 9.52], [-5.43, 6.39, 9.48], [-5.43, 8.21, 9.48], [-8.15, 10.96, 9.48], [-8.15, 10.76, 12.22], [-5.43, 8.41, 12.22], [-2.72, 6.39, 12.22], [-8.15, 8.22, 12.22], [-8.15, 4.57, 12.22], [-8.15, 4.37, 14.93], [-8.15, 8.41, 14.93], [-5.43, 6.39, 14.93], [-5.43, 8.22, 14.93], [-8.15, 10.96, 14.93], [-8.15, 10.76, 17.65], [-5.43, 8.41, 17.65], [-8.15, 6.39, 17.65], [-8.15, 8.22, 17.65], [-8.15, 4.57, 17.65], [-8.15, 4.37, 20.36], [-8.15, 8.41, 20.36], [-5.43, 6.39, 20.36], [-5.43, 8.22, 20.36], [-8.15, 10.96, 20.36], [-8.15, 10.76, 23.08], [-5.43, 8.41, 23.08], [-8.15, 6.39, 23.08], [-8.15, 8.22, 23.08], [-8.15, 4.57, 23.08], [-8.14, 4.4, 25.78], [-8.14, 8.44, 25.76], [-5.44, 6.44, 25.78], [-5.45, 8.26, 25.8], [-8.13, 10.99, 25.8], [-8.26, 10.83, 28.48], [-5.54, 8.51, 28.53], [-8.03, 6.54, 28.49], [-8.16, 8.37, 28.33], [-8.06, 4.69, 28.65], [0.0, 4.3, 6.84], [-10.86, 8.48, 6.84], [2.71, 6.39, 6.78], [-0.0, 1.82, 6.89], [-10.88, 10.96, 6.89], [-10.87, 10.77, 9.52], [-0.0, 2.02, 9.52], [-10.87, 6.39, 9.48], [-10.87, 8.21, 9.48], [-0.01, 4.57, 9.48], [0.0, 4.37, 12.22], [-10.86, 8.41, 12.22], [-8.15, 6.39, 12.22], [0.0, 1.83, 12.22], [-10.86, 10.96, 12.22], [-10.86, 10.76, 14.93], [0.0, 2.02, 14.93], [-10.86, 6.39, 14.93], [-10.86, 8.22, 14.93], [0.0, 4.57, 14.93], [0.0, 4.37, 17.65], [-10.86, 8.41, 17.65], [0.0, 0.0, 17.65], [0.0, 1.83, 17.65], [-10.86, 10.96, 17.65], [-10.86, 10.76, 20.36], [0.0, 2.02, 20.36], [-10.86, 6.39, 20.36], [-10.86, 8.22, 20.36], [0.0, 4.57, 20.36], [0.0, 4.37, 23.08], [-10.86, 8.41, 23.08], [0.0, 0.0, 23.08], [0.0, 1.83, 23.08], [-10.86, 10.96, 23.08], [-10.88, 10.77, 25.79], [-0.01, 2.0, 25.8], [-10.86, 6.41, 25.74], [-10.87, 8.22, 25.74], [0.02, 4.56, 25.78], [0.02, 4.39, 28.48], [-10.86, 8.29, 28.37], [2.63, 6.3, 28.76], [0.02, 1.75, 28.42], [-10.9, 10.85, 28.44], [-5.43, 4.3, 6.84], [-2.72, 2.09, 6.84], [-2.72, 6.39, 6.78], [-2.72, 8.21, 6.89], [-2.73, 4.57, 6.89], [-2.72, 4.38, 9.52], [-2.72, 8.41, 9.52], [-0.0, 6.39, 9.48], [-2.72, 1.82, 9.48], [-5.44, 4.57, 9.48], [-5.43, 4.37, 12.22], [-2.72, 2.02, 12.22], [2.72, 6.39, 12.22], [-2.72, 8.22, 12.22], [-2.72, 4.57, 12.22], [-2.72, 4.37, 14.93], [-2.72, 8.41, 14.93], [0.0, 6.39, 14.93], [-2.72, 1.83, 14.93], [-5.43, 4.57, 14.93], [-5.43, 4.37, 17.65], [-2.72, 2.02, 17.65], [-2.72, 6.39, 17.65], [-2.72, 8.22, 17.65], [-2.72, 4.57, 17.65], [-2.72, 4.37, 20.36], [-2.72, 8.41, 20.36], [0.0, 6.39, 20.36], [-2.72, 1.83, 20.36], [-5.43, 4.57, 20.36], [-5.43, 4.37, 23.08], [-2.72, 2.02, 23.08], [-2.72, 6.39, 23.08], [-2.72, 8.22, 23.08], [-2.72, 4.57, 23.08], [-2.69, 4.36, 25.76], [-2.73, 8.39, 25.78], [-0.0, 6.38, 25.8], [-2.72, 1.81, 25.82], [-5.44, 4.61, 25.74], [-5.28, 4.35, 28.31], [-2.72, 1.96, 28.56], [-2.72, 6.36, 28.58], [-2.79, 8.21, 28.36], [-2.65, 4.51, 28.29], [-11.04, 11.87, 43.65], [0.44, 5.98, 42.84], [-8.95, 11.37, 42.83], [-11.25, 10.27, 41.96], [0.01, 0.68, 41.96], [-12.41, 8.67, 40.84], [-9.52, 11.58, 40.08], [0.99, 5.75, 40.09], [0.22, 1.14, 39.01], [-11.46, 9.79, 39.01], [-11.05, 11.86, 38.1], [0.41, 6.01, 37.29], [-8.93, 11.31, 37.28], [-11.24, 10.35, 36.2], [0.0, 0.59, 36.2], [-12.32, 8.62, 35.19], [-9.35, 11.5, 34.52], [1.12, 5.71, 34.29], [0.29, 1.24, 33.21], [-11.3, 9.72, 33.24], [-10.64, 11.79, 32.6], [1.39, 6.4, 31.21], [-8.71, 11.14, 31.62], [-11.1, 10.32, 30.53], [0.21, 2.02, 30.45], [-4.25, 8.67, 43.65], [-6.35, 9.17, 42.84], [-2.16, 8.17, 42.83], [-4.46, 7.07, 41.96], [-6.78, 3.88, 41.96], [-5.62, 5.47, 40.84], [-2.72, 8.38, 40.08], [-5.8, 8.95, 40.09], [-6.58, 4.34, 39.01], [-4.67, 6.6, 39.01], [-4.26, 8.67, 38.1], [-6.38, 9.21, 37.29], [-2.14, 8.12, 37.28], [-4.45, 7.15, 36.2], [-6.79, 3.79, 36.2], [-5.52, 5.4, 35.24], [-2.6, 8.32, 34.4], [-5.7, 8.91, 34.39], [-6.48, 4.37, 33.31], [-4.53, 6.53, 33.37], [-4.11, 8.63, 32.51], [-6.14, 9.39, 31.58], [-4.36, 3.26, 31.84], [-3.33, 8.28, 30.39], [-6.83, 4.45, 30.62], [-2.22, 3.88, 43.65], [-4.32, 4.38, 42.84], [-0.13, 3.38, 42.83], [-2.42, 2.28, 41.96], [-2.02, 5.47, 41.96], [-0.86, 7.07, 40.84], [-0.69, 3.59, 40.08], [-3.76, 4.16, 40.09], [-1.82, 5.94, 39.01], [-2.63, 1.8, 39.01], [-2.22, 3.87, 38.1], [-4.34, 4.42, 37.29], [-0.11, 3.32, 37.28], [-2.41, 2.36, 36.2], [-2.03, 5.39, 36.2], [-0.7, 6.97, 35.22], [-0.59, 3.52, 34.52], [-3.69, 4.12, 34.45], [-1.75, 5.92, 33.38], [-2.51, 1.67, 33.2], [-2.22, 3.83, 32.57], [-4.55, 5.94, 30.74], [-0.02, 4.19, 31.88], [-2.37, 4.41, 30.38], [-1.19, 6.8, 30.93], [-9.01, 7.07, 43.65], [-11.11, 7.57, 42.84], [-6.92, 6.57, 42.83], [-9.21, 5.47, 41.96], [-8.81, 8.67, 41.96], [-7.65, 10.27, 40.84], [-7.48, 6.78, 40.08], [-10.55, 7.35, 40.09], [-8.61, 9.13, 39.01], [-9.42, 5.0, 39.01], [-9.01, 7.07, 38.1], [-11.13, 7.61, 37.29], [-6.9, 6.52, 37.28], [-9.2, 5.55, 36.2], [-8.82, 8.58, 36.2], [-7.48, 10.13, 35.25], [-7.32, 6.73, 34.58], [-10.53, 7.33, 34.39], [-8.45, 9.03, 33.33], [-9.3, 5.01, 33.41], [-9.12, 7.05, 32.39], [-11.1, 7.53, 31.43], [-6.85, 6.82, 31.86], [-9.14, 5.65, 30.53], [-8.54, 8.49, 30.48]], "largest_force_eV_per_A": 0.074}, "notes_on_the_results": {"warnings": ["The joined cell has rearranged, moving an atom of Pd in Pd₄S by 2.1 Å, and another search could end elsewhere.", "The crystals have begun to react or mix, and the values include that. These atoms have lost at least half of their shortest bonds to their own crystal, and are bonded to the other: 1 Pd of Pd₄S (from S to Zn).", "Alone, the slab of Pd₄S has rearranged, moving an atom of S by 2.4 Å. Its bare levels are that slab's, and the work is measured against it."]}, "run_times": ["structure search with the learned potential PET-MAD and D3 (235 atoms): 767 s on 16 vCPUs (AMD EPYC).", "r²SCAN+rVV10 potentials and edges of a bulk crystal in our DFT code (5 atoms): 4 s on 16 vCPUs (AMD EPYC).", "HSE06 band edges of a bulk crystal in our DFT code (5 atoms): 6 s on 16 vCPUs (AMD EPYC).", "r²SCAN+rVV10 relaxation of a slab in our DFT code, 7 runs (100 to 235 atoms): 116 to 1,375 s each on 16 vCPUs (AMD EPYC, Intel Xeon).", "r²SCAN+rVV10 single point of a slab in our DFT code, 3 runs (235 atoms): 396 to 464 s each on 60 vCPUs (AMD EPYC, Intel Xeon).", "r²SCAN+rVV10 single point of a slab in our DFT code, 4 runs (100 to 135 atoms): 97 to 285 s each on 16 vCPUs (AMD EPYC, Intel Xeon)."]}